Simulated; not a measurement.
{"formula": "Pb2IrF8", "space_group": "C2/m", "property": "orbital make-up of the electronic states", "method": {"name": "r²SCAN, with Löwdin's projections of the states", "program": "our DFT code", "known_error": "In our tests on 61 crystals, our DFT code and VASP agreed within 0.05 eV on a centre and 1 point on a share nine times in ten, but another choice of orbitals often changes a share by 10 to 60% of itself, and typically moves a centre by 0.1 eV, or by 0.3 for an early metal's d and 0.7 for a metal's p."}, "notes": ["Our DFT code projects the states on free atoms' orbitals, made orthogonal by Löwdin's method, and our own script averages over energy, so counts and shares are approximate.", "A shell's centre is the mean energy of the middle 80% of its filled states, over all its element's atoms, and its marks are the means around their 10% and 90% points. Its count includes its share of the bonds, so a formally empty shell has one too.", "What a shell has below the lowest energy that is counted, as in the 2s bands of N, O and F, is left out, so its count can be short.", "Energies are from the valence-band top, and states are counted down to −12 eV, or −17 for Pb 6s. A shell may have gaps between its marks, so its centre is a mean and needn't be a level. Weight in a distant band can pull a mark far out, and the centre too.", "The shares of the highest filled and the lowest empty state are means over any states that are degenerate with them. Those within 0.3 eV can differ, since a flatter band nearby can outweigh that state.", "The rest of the states lies in shells that aren't named, such as most elements' outer s, or in no orbital, as between the atoms. Most metals' empty p shells aren't projected on, so their neighbours' counts and shares take in part of that weight.", "These states are calculated without spin–orbit coupling, which would split Ir 5d and Pb 6p.", "The remaining notes are on the crystal's structure and ground state.", "The magnetic orders were compared without spin–orbit coupling, which is strong on Ir, and can change which is lowest.", "r²SCAN can choose the wrong magnetic order, or give one to a crystal that really has none."], "caution": "The crystal's structure or ground state is in some doubt; see the notes after the results.", "values": {"filled_shells": {"Pb 6s": {"electrons_per_atom": 1.9, "centre_eV": -5.61, "lower_mark_eV": -8.2, "upper_mark_eV": -1.9}, "Pb 6p": {"electrons_per_atom": 0.6, "centre_eV": -4.7, "lower_mark_eV": -6.9, "upper_mark_eV": -2.2}, "Ir 5d": {"electrons_per_atom": 6.4, "centre_eV": -3.32, "lower_mark_eV": -7.3, "upper_mark_eV": -0.2}, "F 2p": {"electrons_per_atom": 5.6, "centre_eV": -4.48, "lower_mark_eV": -6.9, "upper_mark_eV": -2.7}}, "shares_within_0.3_eV_of_the_valence_band_top_percent": {"Ir 5d": 66, "F 2p": 32, "Pb 6s": 1, "Pb 6p": 1, "the rest": 1}, "shares_within_0.3_eV_of_the_conduction_band_bottom_percent": {"Ir 5d": 71, "F 2p": 27, "Pb 6p": 1, "the rest": 1}, "shares_of_the_highest_filled_state_percent": {"Ir 5d": 65, "F 2p": 34, "the rest": 1}, "shares_of_the_lowest_empty_state_percent": {"Ir 5d": 69, "F 2p": 27, "Pb 6p": 3, "Pb 6s": 1, "the rest": 1}, "other_spins_edge_below_the_valence_band_top_eV": 0.3, "other_spins_edge_above_the_conduction_band_bottom_eV": 1.67, "top_and_bottom_have_opposite_spins": false}, "structure": {"cell": {"a": 10.451, "b": 7.632, "c": 4.764, "beta": 109.14}, "sites": [["Pb", "4i", 0.3436, 0, 0.6529], ["Ir", "2a", 0, 0, 0], ["F", "4i", 0.1176, 0, 0.766], ["F", "4i", 0.4183, 0, 0.1888], ["F", "8j", 0.12, 0.1788, 0.2489]], "relaxed_in": "r²SCAN", "starting_structure": "a guess, made by putting other elements into another crystal's structure, and relaxing or resizing it with learned potentials"}, "ground_state": {"method": "r²SCAN", "program": "our DFT code", "energy_above_hull_meV_per_atom": 3, "magnetic_order": "ferromagnetic", "kind_of_order_is_decided_in_this_method": false}, "notes_on_the_results": {"notes": ["The remaining notes are on the crystal's structure and ground state.", "Learned potentials relaxed some other structures of this formula and put them higher, and DFT didn't calculate them, so one may still be lower.", "The magnetic order is undecided, since the lowest states are too close to rank with confidence.", "Without a U, the gap in r²SCAN of a compound with moments on an open d shell can be several times too narrow."]}, "run_times": {"this_property": ["Our DFT code, r²SCAN single point with density of states (11 atoms, 175 k-points, 972-point k-mesh for the density of states, spin-polarised): 91 s on 16 vCPUs (Intel Xeon)."]}}